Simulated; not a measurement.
{"reaction": "MoO2I2 + BCl3 → MoO2ClI + BCl2I", "what": "Exchange of ligands in the gas: I on Mo changes places with Cl on the B of BCl3.", "about": "One reaction of two uncharged molecules in the gas. The first is a precursor for atomic layer or chemical vapour deposition, a fragment of one or the product of its earlier exchanges, and the other a co-reactant, etchant, by-product or radical that it may meet. Such reactions run where doses overlap, and are only analogues of those on a surface. The reaction was listed by rule, so the same pair may react faster in another way, and its molecules may never have been made. Each is taken as a monomer, though some, such as BH3 and many of Al's, dimerise. Formulas show which atoms are joined, and no multiple bonds.", "method": {"program": "PySCF 2.15.1, in Gaussian basis sets with density fitting. Elements beyond Kr have scalar-relativistic core potentials, and lighter ones no relativity.", "search": "The learned potential OrbMol-v2 searched each molecule's shapes, conformers and spins. It sought the path from random guesses with the bonds half made, and by drawing the free molecules together, and followed each saddle down on both sides. Isomers of one complex are taken to interconvert freely.", "structures": "The lowest few forms of each molecule and the lowest path's saddles were relaxed in ωB97X-D3(BJ), in def2-TZVP with def2-SVP on C and H. So were that path's intermediates, and the reactants' complex and the deepest one where the potential binds them by over 34 kJ/mol, in one whole spin. That functional also gave the harmonic vibrations (by finite differences), the dipoles, the Mayer bond orders and the Hirshfeld charges, whose free atoms are spherical, spin-restricted Hartree–Fock ones.", "energies": "Single points on those structures in def2-TZVPD, with no counterpoise correction. ωB97M-V is the main method, and each molecule has the spin that is lowest in it. Open shells are unrestricted, and so is a singlet saddle, pair's complex or molecule with a partly filled d shell, where ωB97X-D3(BJ) finds that lower. Those states were tested for stability only in that functional, from which the others start. The d⁰ molecules of Cr, Ru and Os were tested too, unless a doubt says otherwise, but are taken as open shells only where all four functionals prefer that by 8 kJ/mol or more, since exact exchange favours it. Other singlet molecules are restricted and untested. r²SCAN has no exact exchange, and usually puts barriers too low. Spin–orbit coupling is left out, but for the levels of free O, OH and halogen atoms, which are from separate first-order PBE0 runs in our DFT code.", "CCSD(T)": "On restricted Hartree–Fock orbitals with a frozen core, in def2-TZVPP, plus MP2's change on going to def2-QZVPP. It isn't extrapolated to a complete basis. Transition metals' outer s and p shells, and the d shells of Ga to Br and In to I, are correlated in these valence bases with no counterpoise correction, which overbinds their saddles and complexes (by up to 26 kJ/mol, or 39%, in a few tests in MP2).", "thermal_terms": "Ideal gases at 1 bar, of rigid rotors with unscaled harmonic vibrations, each in one conformer. The entropy of modes under about 100 cm⁻¹ is damped by Grimme's formula. All the methods share these terms.", "rates": "Transition-state theory from the free reactants over each saddle, with Eckart's tunnelling. That is in series with their meeting, as hard spheres 5 Å across, and with the products' parting, by detailed balance with such a meeting (or for a single product, with its falling apart at kT/h). They're forward rates, in the limit of high pressure, with any complex in a steady state. An error of 10 kJ/mol changes one eightfold at 300 °C. The shared entropies' error can be tenfold too, and isn't in the spread."}, "known_errors": ["Against measurements on small molecules, ωB97M-V missed three of our five marks. Its reaction enthalpies are off by 7 kJ/mol on average (8%) in 27 cases with no transition metal, which passed, and by 20 (24%) in 14 with one, which missed. Its 16 rates of abstraction are off threefold on average, which passed. Its 12 other rates are off twentyfold, and their changes between like cases by 106%, which missed. The worst are its only two of transition metals: Ti(NMe2)4 with NH3 is ten million times too slow, for no known reason, and Fe(CO)4 with H2, which changes spin, 20,000 times too fast. Its 20 activation energies are off by 7 kJ/mol (42%), which missed. In that order CCSD(T), which lacks that Ti case, is off by 6%, 16%, elevenfold, eightfold and 21%. Four more cases have no calculated rate. Nearly all the rates are of silanes and germanes, and none is of Mo, W, Ru, Rh or Ir, nor of an exchange between centres, a silylation, an addition to an oxo or a transfer of O.", "In 47 random cases with a rate, most of them small, a separate search from other random starts gave one over ten times higher in 1 (2%), by 300,000 times, and over ten times lower in 2.", "DFT refines only the potential's lowest saddle for a stage, unless that fails. "], "molecules": {"MoO2I2": {"spin": "singlet", "reacting_bonds": ["Mo–I 2.57 Å, order 1.12"], "charges_e": ["Mo +0.75"], "dipole_D": 1.74, "symmetry_number": 2}, "BCl3": {"spin": "singlet", "reacting_bonds": ["B–Cl 1.74 Å, order 1.33"], "charges_e": ["B +0.16"], "dipole_D": 0.0, "symmetry_number": 6}, "MoO2ClI": {"spin": "singlet", "reacting_bonds": ["Mo–Cl 2.24 Å, order 1.00"], "charges_e": ["Mo +0.82"], "dipole_D": 1.51, "symmetry_number": 1}, "BCl2I": {"spin": "singlet", "reacting_bonds": ["B–I 2.11 Å, order 1.32"], "charges_e": ["B +0.11"], "dipole_D": 0.08, "symmetry_number": 2}}, "reaction_enthalpy_at_298_K_kJ_mol": {"ωB97M-V": 28.4, "PW6B95-D3(BJ)": 31.5, "PBE0-D3(BJ)": 29.5, "r²SCAN-D4": 27.6, "CCSD(T)": 31.3, "range": "3.9 kJ/mol, 13% of their mean size", "signs": "agree"}, "of_which_zero_point_kJ_mol": -0.7, "reaction_entropy_at_298_K_J_mol_K": 17.9, "ωB97M-V_reaction_free_energy_at_1_bar_kJ_mol": {"100 °C": 21.5, "200 °C": 19.5, "300 °C": 17.5, "400 °C": 15.4}, "paths": [{"whole_spin": "singlet", "tries": 192, "path": "The lowest found. A lower one may exist.", "stages": [{"saddle_between": "the reactants' complex and an intermediate with both the old and the new bonds, by descents in DFT", "imaginary_mode_cm-1": "63i", "enthalpy_over_the_free_reactants_at_298_K_kJ_mol": {"ωB97M-V": 38.5, "PW6B95-D3(BJ)": 37.9, "PBE0-D3(BJ)": 33.4, "r²SCAN-D4": 43.8, "CCSD(T)": 34.3, "range": "10.4 kJ/mol, 28% of their mean size", "signs": "agree"}, "of_which_zero_point_kJ_mol": 0.5, "entropy_at_298_K_J_mol_K": -172.7, "parting": ["Mo–I 2.68 Å, order 0.88", "B–Cl 1.86 Å, order 0.96"], "forming": ["Mo–Cl 2.72 Å, order 0.40", "B–I 2.50 Å, order 0.53"], "charge_on_the_first_reactants_atoms_e": 0.14, "structure_Å": "Mo 0.00 0.00 0.00; I -0.96 1.70 -1.84; I -1.08 -1.47 1.85; O 0.34 -1.16 -1.14; O 1.47 0.56 0.51; Cl -1.32 1.93 1.39; B -1.20 3.27 0.10; Cl 0.32 4.17 0.14; Cl -2.70 4.14 -0.17"}, {"saddle_between": "an intermediate with both the old and the new bonds and the products' complex, by descents in DFT", "imaginary_mode_cm-1": "161i", "enthalpy_over_the_free_reactants_at_298_K_kJ_mol": {"ωB97M-V": 59.8, "PW6B95-D3(BJ)": 60.5, "PBE0-D3(BJ)": 57.5, "r²SCAN-D4": 66.7, "CCSD(T)": 57.3, "range": "9.4 kJ/mol, 16% of their mean size", "signs": "agree"}, "of_which_zero_point_kJ_mol": -0.1, "entropy_at_298_K_J_mol_K": -167.2, "parting": ["Mo–I 2.97 Å, order 0.51", "B–Cl 2.45 Å, order 0.31"], "forming": ["Mo–Cl 2.36 Å, order 0.79", "B–I 2.19 Å, order 1.00"], "charge_on_the_first_reactants_atoms_e": 0.13, "structure_Å": "Mo 0.00 0.00 0.00; I -1.54 2.27 -1.13; I -2.33 -1.15 -0.35; O 0.92 -1.38 0.04; O 0.02 0.61 1.53; Cl 0.96 4.05 0.21; B 0.37 3.35 -1.26; Cl 1.57 1.21 -1.28; Cl 0.80 3.98 -2.82"}], "lowest_complexes_found": [{"what": "an intermediate with both the old and the new bonds", "enthalpy_over_the_free_reactants_at_298_K_kJ_mol": {"ωB97M-V": 43.1, "PW6B95-D3(BJ)": 43.0, "PBE0-D3(BJ)": 37.1, "r²SCAN-D4": 49.5, "range": "12.4 kJ/mol, 29% of their mean size", "signs": "agree"}, "entropy_at_298_K_J_mol_K": -159.2, "parting": ["Mo–I 2.71 Å, order 0.82", "B–Cl 1.89 Å, order 0.89"], "forming": ["Mo–Cl 2.62 Å, order 0.48", "B–I 2.38 Å, order 0.67"], "charge_on_the_first_reactants_atoms_e": 0.17}]}], "rates": {"°C": [100, 200, 300, 400], "log10_rate_constant_cm3_per_molecule_and_s": {"ωB97M-V": [-23.6, -21.8, -20.5, -19.6], "PW6B95-D3(BJ)": [-23.7, -21.8, -20.6, -19.7], "PBE0-D3(BJ)": [-23.3, -21.5, -20.3, -19.4], "r²SCAN-D4": [-24.6, -22.5, -21.1, -20.2], "CCSD(T)": [-23.3, -21.5, -20.3, -19.4], "range": [1.3, 1.0, 0.8, 0.8]}, "ωB97M-V_log10_chance_per_collision": [-14.0, -12.2, -11.0, -10.1], "ωB97M-V_limited_at_300_°C_by": "a saddle", "ωB97M-V_tunnelling_factor_at_the_highest_saddle": [1.0, 1.0, 1.0, 1.0]}, "doubts": ["Some of these results are doubtful; see the notes after them."], "notes_on_the_results": {"doubts": ["DFT didn't confirm the potential's lowest saddle for a stage of the singlet path, so the one given is from its next, which was up to 39 kJ/mol higher."]}, "run_times": ["search over shapes, conformers and spins, with the learned potential OrbMol-v2, 4 runs (4 to 5 atoms): 11 to 18 s each on 4 vCPUs (AMD EPYC).", "ωB97X-D3(BJ) relaxations and vibrations, and single points in four functionals, in PySCF, 3 runs (4 to 5 atoms): 74 to 438 s each on 8 vCPUs (AMD EPYC).", "ωB97X-D3(BJ) relaxations and vibrations, and single points in four functionals, in PySCF (4 atoms): 66 s on 4 vCPUs (AMD EPYC).", "search for a reaction's path, with the learned potential OrbMol-v2, 2 runs (9 atoms): 176 to 282 s each on 16 vCPUs (AMD EPYC).", "ωB97X-D3(BJ) saddle search and vibrations, and single points in four functionals, in PySCF, 2 runs (9 atoms): 2,971 to 4,724 s each on 16 vCPUs (AMD EPYC).", "ωB97X-D3(BJ) relaxation of a complex, its vibrations, and single points in four functionals, in PySCF (9 atoms): 1,211 s on 16 vCPUs (AMD EPYC).", "CCSD(T) in a triple-zeta basis, and MP2 in that and a quadruple-zeta one, in PySCF, 2 runs (9 atoms): 4,776 to 7,748 s each on 32 vCPUs (AMD EPYC).", "CCSD(T) in a triple-zeta basis, and MP2 in that and a quadruple-zeta one, in PySCF, 3 runs (4 to 5 atoms): 91 to 1,362 s each on 8 vCPUs (AMD EPYC).", "CCSD(T) in a triple-zeta basis, and MP2 in that and a quadruple-zeta one, in PySCF (4 atoms): 63 s on 4 vCPUs (AMD EPYC)."]}